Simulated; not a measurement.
{"title": "Diffusion of S through CoAl, as an interstitial", "series": ["Light impurities in CoAl, between the sites", "S in intermetallic compounds, between the sites"], "method": "Plane-wave PAW DFT in VASP 6.6.1, in a neutral periodic cell of the ideal crystal, of fixed size, with no spin–orbit coupling. The supercells have no spin, though PBEsol tested the guest's main structures for a moment. The learned potentials PET-MAD-S 1.6 and PET-OMat-S 1.0 proposed structures and shaped the optimiser's steps, and give none of the values. r²SCAN relaxed them with quicker settings: a coarse 2×2×2 k-mesh, a smearing of 0.2 eV, a cutoff of 400 eV, and softer PAW datasets, some with fewer semicore shells. Those also gave the guest's force constants, by central differences with the host held still. Its final energies are single points at 500 eV, with the recommended or harder datasets, on a 5×5×5 mesh in the coarse mesh's density (Harris's energy), extrapolated from a smearing of 0.1 eV to none. For those each structure was given any symmetry that it had within 0.1 Å, and stretched to those datasets' lattice, which was relaxed at 800 eV. r²SCAN+rVV10, PBEsol and RPBE gave single points at those structures on the coarse mesh, stretched to each one's own lattice (for r²SCAN+rVV10 only to first order, by the pressure), and take r²SCAN's correction for the mesh and its force constants. Each relaxed its own gases and elements.", "search": "Between them the potentials found 9 forms and tried 79 paths. r²SCAN's runs on those that could matter numbered 5 for single points, 2 for relaxations and 1 for searches for saddles. Each new saddle that converged was followed down to its ends. Twenty random cases were searched again, harder and from another seed but with the same potentials. They gave no path that was over 0.02 eV (1%) lower. The guest may push out a host atom that stays near, but the crystal has no other defect. In a real film, grain boundaries are often much faster than the lattice.", "definitions": "A migration barrier is the highest saddle of the lowest path found on which the guest can travel without end in those directions, over its lowest form. Directions are on the conventional cell's three axes. The diffusivity is a lone interstitial's, from harmonic transition-state theory for each hop found, summed over the crystal's network of them. It counts only the guest's own vibrations, and leaves out the host's, tunnelling, recrossing, expansion, melting and changes of phase. The theory fails where a barrier is under a few kT, and an error of 0.1 eV is 0.75 decades at 400 °C. The activation energy and D₀ are those of the tangent to ln D against 1/kT. The permeability is the interstitials' steady flux times a film's thickness, with 1 bar of each named gas on one side and no guest on the other. It assumes a dilute solution, surfaces in equilibrium with the gases, and that no compound of the guest forms, so under a reactive gas it's only a coefficient, to be scaled down to the guest's real activity. A relaxation volume is the defect's swelling of the crystal at a fixed shape: the rise in the cell's pressure times its volume, over the bulk modulus for an even scaling of the perfect crystal. A free crystal's can differ much where the crystal is anisotropic or its atoms shift under pressure, and a small one even in sign. The strain energy is roughly what the even swelling would release, and hasn't been taken off.", "known_errors": "We found no sound measurement for this sort of guest and host, so these values are unchecked. In tests, a still finer mesh moved barriers by up to 0.04 eV (3%) in eight cases, harder datasets at 600 eV by up to 0.01 eV (1%) in six, and a self-consistent density by as much in five. The fine mesh's own correction can be 0.2 eV (about 10%), so the path that the coarse one chose may not be quite the lowest. The cell's size wasn't tested. Relaxation volumes come from the coarse mesh, and were up to 12% off for five interstitials, and probably about 20% for copper's vacancy, though one doubtful test gave 50%. A hop that seemed to lie well under the highest had only one single point, which can miss its top.", "doubts": ["In tests with spin in another program, r²SCAN gave this crystal moments, alone or around a vacancy, which are probably an error of that functional. These runs leave them out.", "Some of these results are doubtful; see the notes after them."], "host": {"name": "CoAl", "structure": "CsCl type", "space_group": "Pm-3m (221)", "r²SCAN lattice constants, Å": [2.822, 2.822, 2.822], "r²SCAN bulk modulus, under a uniform stretch with no relaxation, GPa": 198, "supercell": "108 sites, about 12 Å or more from their images", "formation energy, eV per atom": {"r²SCAN": -0.57, "r²SCAN+rVV10": -0.56, "PBEsol": -0.63, "RPBE": -0.58}, "r²SCAN mean Bader charges, e": {"Co": -2.05, "Al": 2.05}}, "traps": "In r²SCAN, the Al vacancy binds this guest by 5.90 eV. In r²SCAN, the Co vacancy binds this guest by 3.64 eV. With vacancies in equilibrium, r²SCAN has at most about 10^-20 of the guests as interstitials at 400 °C. So a measured diffusivity would be that much lower, unless the guest moves faster with vacancies, which wasn't calculated. Such traps lower the effective diffusivity, but not the steady permeation by interstitials.", "values": {"migration barrier in all three dimensions, eV": {"static": {"r²SCAN": 0.58, "r²SCAN+rVV10": 0.58, "PBEsol": 0.6, "RPBE": 0.54}, "with zero-point energies": {"r²SCAN": 0.56, "r²SCAN+rVV10": 0.56, "PBEsol": 0.58, "RPBE": 0.52}}, "agreement": "r²SCAN, r²SCAN+rVV10, PBEsol and RPBE put the lowest static barrier from 0.54 to 0.60 eV, a spread of 10% of r²SCAN's value.", "diffusivity": {"log₁₀ D, with D in m²/s": {"100 °C": {"r²SCAN": -14.7, "r²SCAN+rVV10": -14.8, "PBEsol": -14.9, "RPBE": -14.1}, "400 °C": {"r²SCAN": -11.2, "r²SCAN+rVV10": -11.3, "PBEsol": -11.4, "RPBE": -10.9}, "800 °C": {"r²SCAN": -9.6, "r²SCAN+rVV10": -9.6, "PBEsol": -9.7, "RPBE": -9.4}}, "activation energy at 400 °C, eV": {"r²SCAN": 0.58, "r²SCAN+rVV10": 0.58, "PBEsol": 0.6, "RPBE": 0.54}, "log₁₀ D₀ at 400 °C, with D₀ in m²/s": {"r²SCAN": -6.9, "r²SCAN+rVV10": -6.9, "PBEsol": -6.9, "RPBE": -6.9}}, "log₁₀ of the permeability, in atoms m⁻¹ s⁻¹": {"under S₂": {"100 °C": {"r²SCAN": -63.9, "r²SCAN+rVV10": -62.2, "PBEsol": -49.5, "RPBE": -53.3}, "400 °C": {"r²SCAN": -27.6, "r²SCAN+rVV10": -26.7, "PBEsol": -19.6, "RPBE": -21.8}, "800 °C": {"r²SCAN": -10.8, "r²SCAN+rVV10": -10.2, "PBEsol": -5.8, "RPBE": -7.1}}, "under H₂S and H₂": {"100 °C": {"r²SCAN": -71.8, "r²SCAN+rVV10": -70.0, "PBEsol": -59.4, "RPBE": -60.7}, "400 °C": {"r²SCAN": -31.0, "r²SCAN+rVV10": -30.0, "PBEsol": -24.1, "RPBE": -24.8}, "800 °C": {"r²SCAN": -11.9, "r²SCAN+rVV10": -11.3, "PBEsol": -7.6, "RPBE": -8.1}}}}, "the lowest form, in r²SCAN": {"form": "The guest lies 1.5 Å from the nearest site, which is one of Al.", "guest's nearest atoms' distances, Å": {"Co": [2.0, 2.0, 2.32, 2.32], "Al": [2.06, 2.06]}, "guest's Bader charge, e": -1.55, "guest's Bader volume, Å³": 14.8, "quanta of the guest's vibrations, meV": [44, 59, 65], "relaxation volume, Å³": 24.0, "strain energy of the fixed cell, eV": 0.29, "atoms around the guest (x y z from it, Å)": "Co 0.96 -1.75 0.00; Co 0.96 1.75 0.00; Al -0.66 0.00 1.95; Al -0.66 0.00 -1.95; Co -1.85 1.39 0.00; Co -1.85 -1.39 0.00; Al 2.27 0.00 -1.41; Al 2.27 0.00 1.41; Al -0.53 -2.87 -1.47; Al -0.53 -2.87 1.47; Al -0.53 2.87 -1.47; Al -0.53 2.87 1.47; Co 0.91 1.45 2.88; Co 0.91 -1.45 2.88; Co 0.91 1.45 -2.88; Co 0.91 -1.45 -2.88"}, "the highest saddle for travel in all three dimensions, in r²SCAN": {"on a hop in which": "the guest moves 1.27 Å", "form": "The guest lies 1.38 Å from the nearest site, which is one of Al.", "guest's nearest atoms' distances, Å": {"Co": [1.95, 1.95], "Al": [2.02, 2.28, 2.28]}, "guest's Bader charge, e": -1.62, "guest's Bader volume, Å³": 15.5, "quanta of the guest's vibrations across the path, meV": [62, 68], "relaxation volume, Å³": 24.7, "strain energy of the fixed cell, eV": 0.31, "atoms around the guest (x y z from it, Å)": "Co 0.50 -1.81 0.50; Co 0.50 1.81 0.50; Al -1.43 0.00 -1.43; Al -1.02 0.00 2.04; Al 2.04 0.00 -1.02; Al 1.85 0.00 1.85; Co -2.37 1.43 0.43; Co -2.37 -1.43 0.43; Co 0.43 1.43 -2.37; Co 0.43 -1.43 -2.37; Al -1.01 -2.89 -1.01; Al -1.01 2.89 -1.01"}, "path": {"about": "These hops can be repeated without end, with any steps between forms that differ by under 0.35 Å, which are taken to have no barrier and aren't listed. Energies here are r²SCAN's with the quicker settings, which can be 0.1 eV or more off, over form A, which is the lowest. A form with no energy wasn't fully relaxed in DFT, and its shape may be a learned potential's.", "forms": {"A": {"energy, eV": 0.0, "form": "The guest lies 1.5 Å from the nearest site, which is one of Al.", "guest's nearest atoms' distances, Å": {"Co": [2.0, 2.0, 2.32, 2.32], "Al": [2.06, 2.06]}}}, "hops": [{"from": "A", "to": "A", "top, eV": null, "note": "No saddle was shown to join these forms. The path is a learned potential's or a straight one, which DFT checked only by single points."}, {"from": "A", "to": "A", "in which": "the guest moves 1.27 Å", "top, eV": 0.56}]}, "notes_on_the_results": {"doubts": ["The fixed cell holds 0.29 eV of strain with the lowest interstitial, and in a larger one its energy would probably be lower by half of that or more.", "The fixed cell holds 0.31 eV of strain with the highest saddle, and in a larger one its energy would probably be lower by half of that or more."]}, "run_times": ["a perfect crystal, relaxed in r²SCAN in VASP, 4 runs (1 to 2 atoms): 50 to 189 s each on 32 vCPUs (AMD EPYC, Intel Xeon).", "a perfect crystal, relaxed in PBEsol in VASP, 3 runs (1 to 2 atoms): 21 to 140 s each on 32 vCPUs (AMD EPYC).", "a perfect crystal, relaxed in RPBE in VASP, 3 runs (1 to 2 atoms): 27 to 172 s each on 32 vCPUs (AMD EPYC).", "a perfect crystal, relaxed in r²SCAN+rVV10 in VASP, 3 runs (1 to 2 atoms): 52 to 237 s each on 32 vCPUs (AMD EPYC).", "a reference gas, relaxed in r²SCAN in VASP, with its vibrations, 3 runs (2 to 3 atoms): 197 to 384 s each on 16 vCPUs (AMD EPYC).", "a reference gas, relaxed in PBEsol in VASP, with its vibrations, 3 runs (2 to 3 atoms): 159 to 232 s each on 16 vCPUs (AMD EPYC).", "a reference gas, relaxed in RPBE in VASP, with its vibrations, 3 runs (2 to 3 atoms): 90 to 222 s each on 16 vCPUs (AMD EPYC, Intel Xeon).", "a reference gas, relaxed in r²SCAN+rVV10 in VASP, with its vibrations, 3 runs (2 to 3 atoms): 550 to 1,131 s each on 16 vCPUs (AMD EPYC, Intel Xeon).", "single points in r²SCAN and r²SCAN+rVV10 in VASP, with Bader charges by critic2, and r²SCAN's levels on the fine mesh, 3 runs (108 to 109 atoms): 1,360 to 4,614 s each on 32 vCPUs (AMD EPYC, Intel Xeon).", "a PBEsol single point in VASP, on the coarse mesh, 3 runs (108 to 109 atoms): 536 to 727 s each on 16 vCPUs (AMD EPYC, Intel Xeon).", "a RPBE single point in VASP, on the coarse mesh, 3 runs (108 to 109 atoms): 557 to 764 s each on 16 vCPUs (AMD EPYC, Intel Xeon).", "a search for forms and paths with the learned potential PET-MAD-S 1.6, which only proposes structures (109 atoms): 582 s on 8 vCPUs (Intel Xeon).", "a search for forms and paths with the learned potential PET-OMat-S 1.0, which only proposes structures (109 atoms): 588 s on 8 vCPUs (AMD EPYC).", "the choice of the next runs, with any further paths from the learned potential PET-MAD-S 1.6, 3 runs: 2 to 3 s each on 4 vCPUs (AMD EPYC).", "a r²SCAN single point in VASP, to screen a proposed structure, 5 runs (109 atoms): 765 to 2,429 s each on 16 vCPUs (AMD EPYC).", "a r²SCAN relaxation in VASP, with the guest's force constants, 2 runs (109 atoms): 2,458 to 3,327 s each on 32 vCPUs (AMD EPYC).", "a r²SCAN search for a saddle in VASP, with the guest's force constants and a descent to its ends (109 atoms): 2,424 s on 32 vCPUs (Intel Xeon).", "PBEsol single points in VASP, with and without spin, 2 runs (109 atoms): 1,824 to 2,434 s each on 16 vCPUs (Intel Xeon)."]}